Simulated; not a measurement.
{"series": "The ideal strength of C11b crystals in compression along [1 0 0]", "what_changes": "the crystal", "about": "These values are gathered from the members' own records, and the series may have further members that aren't given here. A pair of members is compared in the methods that have both. The methods disagree on it if two put it in opposite orders, each by more than any stated margin, and it's otherwise too close to tell if one is within that margin. Signs are counted likewise. A percentage is null where the mean size is within the margin. Agreement between methods doesn't show that they're right.", "quantities": [{"quantity": "the peak stress, in GPa", "methods_and_checks": ["The ideal strength is the first peak of the true stress against the engineering strain, along a path that keeps the cell's periodicity and the symmetry that the load leaves. It is an upper bound for a crystal with no defects, and real ones usually fail far below it. Each functional followed its own path in VASP 6.6.1 (a patched build). Values of this sort haven't been checked against measurements."], "members": [{"member": "C11b MoSi2", "note": "In r²SCAN the path becomes unstable at about 10.8% strain and 45.8 GPa, which is 80% of its highest stress, by a soft phonon at q = (0.5, 0.5, 0). Beyond that the crystal would leave this path. It may fail there, or turn into a less symmetric form that carries more, which wasn't followed.", "r2SCAN": 57.1, "PBEsol": 53.2, "RPBE": 50.5}, {"member": "C11b WSi2", "note": "In r²SCAN the path becomes unstable at about 10.1% strain and 45.3 GPa, which is 79% of its highest stress, by a soft phonon at q = (0.5, 0.5, 0). Beyond that the crystal would leave this path. It may fail there, or turn into a less symmetric form that carries more, which wasn't followed.", "r2SCAN": 57.4, "PBEsol": 52.8, "RPBE": 50.2}], "agreement": {"margin": 0.2, "all methods": {"on_each_member's_sign": {"agree": 2, "disagree": 0}, "on_each_pair's_order": {"agree": 0, "disagree": 1}}, "PBEsol against r2SCAN": {"on_each_member's_sign": {"agree": 2, "disagree": 0}, "on_each_pair's_order": {"agree": 0, "disagree": 1}, "mean_difference": -4.25, "mean_absolute_difference_as_percent_of_the_mean_size": 7.4, "mean_absolute_difference_in_changes_between_members_as_percent_of_their_mean_size": 233.3}, "RPBE against r2SCAN": {"on_each_member's_sign": {"agree": 2, "disagree": 0}, "on_each_pair's_order": {"agree": 0, "disagree": 1}, "mean_difference": -6.9, "mean_absolute_difference_as_percent_of_the_mean_size": 12.1, "mean_absolute_difference_in_changes_between_members_as_percent_of_their_mean_size": 200.0}}}, {"quantity": "the strain at the peak, in per cent", "methods_and_checks": ["The ideal strength is the first peak of the true stress against the engineering strain, along a path that keeps the cell's periodicity and the symmetry that the load leaves. It is an upper bound for a crystal with no defects, and real ones usually fail far below it. Each functional followed its own path in VASP 6.6.1 (a patched build). Values of this sort haven't been checked against measurements."], "members": [{"member": "C11b MoSi2", "note": "In r²SCAN the path becomes unstable at about 10.8% strain and 45.8 GPa, which is 80% of its highest stress, by a soft phonon at q = (0.5, 0.5, 0). Beyond that the crystal would leave this path. It may fail there, or turn into a less symmetric form that carries more, which wasn't followed.", "r2SCAN": 15.1, "PBEsol": 14.7, "RPBE": 15.0}, {"member": "C11b WSi2", "note": "In r²SCAN the path becomes unstable at about 10.1% strain and 45.3 GPa, which is 79% of its highest stress, by a soft phonon at q = (0.5, 0.5, 0). Beyond that the crystal would leave this path. It may fail there, or turn into a less symmetric form that carries more, which wasn't followed.", "r2SCAN": 14.0, "PBEsol": 13.6, "RPBE": 13.7}], "agreement": {"margin": 2.0, "all methods": {"on_each_member's_sign": {"agree": 2, "disagree": 0}, "on_each_pair's_order": {"agree": 0, "disagree": 0, "too_close_to_tell": 1}}, "PBEsol against r2SCAN": {"on_each_member's_sign": {"agree": 2, "disagree": 0}, "on_each_pair's_order": {"agree": 0, "disagree": 0, "too_close_to_tell": 1}, "mean_difference": -0.4, "mean_absolute_difference_as_percent_of_the_mean_size": 2.7, "mean_absolute_difference_in_changes_between_members_as_percent_of_their_mean_size": null}, "RPBE against r2SCAN": {"on_each_member's_sign": {"agree": 2, "disagree": 0}, "on_each_pair's_order": {"agree": 0, "disagree": 0, "too_close_to_tell": 1}, "mean_difference": -0.2, "mean_absolute_difference_as_percent_of_the_mean_size": 1.4, "mean_absolute_difference_in_changes_between_members_as_percent_of_their_mean_size": null}}}]}